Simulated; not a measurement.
{"formula": "Rb4Sr2TiAs4", "space_group": "Cc", "property": "Bader charges", "method": {"name": "r²SCAN+rVV10, with Bader's analysis of the density", "program": "our DFT code", "known_error": "In our tests on over 100 crystals, our DFT code's and VASP's mean charges of an element differed by 0.01 e in the median, and by about 0.3 e at most, in perchlorates, where our DFT code's match a calculation with all the electrons."}, "notes": ["A Bader charge is not an oxidation state: in a salt it's usually smaller, and in an alloy it also counts how the atoms share the space.", "Our own script averages the atoms' charges, and gives any maximum of the density on a bond between two like atoms of a non-metal or metalloid to those atoms.", "The remaining notes are on the crystal's structure and ground state.", "The gap in r²SCAN+rVV10 is typically 20 to 30% too narrow, by our tests."], "values": {"mean_charges_e": {"Rb": 0.71, "Sr": 1.42, "Ti": 1.47, "As": -1.78}, "mean_basin_volumes_Å3": {"Rb": 30.1, "Sr": 22.3, "Ti": 12.1, "As": 46.4}}, "structure": {"cell": {"a": 10.585, "b": 18.076, "c": 7.766, "beta": 95.14}, "sites": [["Rb", "4a", 0, 0.068, 0], ["Rb", "4a", 0.0264, 0.2651, 0.8556], ["Rb", "4a", 0.1062, 0.4262, 0.5974], ["Rb", "4a", 0.3119, 0.3549, 0.0599], ["Sr", "4a", 0.1139, 0.2298, 0.3468], ["Sr", "4a", 0.314, 0.0248, 0.3667], ["Ti", "4a", 0.3146, 0.1631, 0.7524], ["As", "4a", 0.1274, 0.0971, 0.6079], ["As", "4a", 0.2957, 0.1528, 0.0725], ["As", "4a", 0.3223, 0.2914, 0.6475], ["As", "4a", 0.5083, 0.098, 0.6746]], "relaxed_in": "r²SCAN+rVV10", "starting_structure": "a guess, made by putting other elements into another crystal's structure, and relaxing or resizing it with learned potentials"}, "ground_state": {"method": "r²SCAN+rVV10", "program": "our DFT code", "energy_above_hull_meV_per_atom": 0, "magnetic_order": "none"}, "run_times": {"this_property": ["Our DFT code, r²SCAN+rVV10 single point with Bader charges (22 atoms, 48 k-points): 67 s on 16 vCPUs (Intel Xeon)."]}}